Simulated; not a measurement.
{"formula": "Y2Ni4CuSb3", "space_group": "P-4m2", "property": "orbital make-up of the electronic states", "method": {"name": "r²SCAN, with Löwdin's projections of the states", "program": "our DFT code", "known_error": "In our tests on 61 crystals, our DFT code and VASP agreed within 0.05 eV on a centre and 1 point on a share nine times in ten, but another choice of orbitals often changes a share by 10 to 60% of itself, and typically moves a centre by 0.1 eV, or by 0.3 for an early metal's d and 0.7 for a metal's p."}, "notes": ["Our DFT code projects the states on free atoms' orbitals, made orthogonal by Löwdin's method, and our own script averages over energy, so counts and shares are approximate.", "A shell's centre is the mean energy of the middle 80% of its filled states, over all its element's atoms, and its marks are the means around their 10% and 90% points. Its count includes its share of the bonds, so a formally empty shell has one too.", "Energies are from the Fermi level, and states are counted down to −12 eV, or −17 for Y 4d, Sb 5s and Sb 5p. A shell may have gaps between its marks, so its centre is a mean and needn't be a level. Weight in a distant band can pull a mark far out, and the centre too.", "Densities of states are of both spins, and are converged to about 5%, except beside narrow peaks and in dips. Those at the Fermi level are averaged over about 0.1 eV, so beside a steep edge they take in its tail.", "The rest of the states lies in shells that aren't named, such as most elements' outer s, or in no orbital, as between the atoms. Most metals' empty p shells aren't projected on, so their neighbours' counts and shares take in part of that weight.", "The d shell of Y is wide enough to take in part of the neighbours' states, so its weight in the filled states and at the Fermi level can be too high.", "These states are calculated without spin–orbit coupling, which would split Sb 5p."], "values": {"filled_shells": {"Y 4d": {"electrons_per_atom": 2.2, "centre_eV": -2.62, "lower_mark_eV": null, "upper_mark_eV": -0.4}, "Ni 3d": {"electrons_per_atom": 9.0, "centre_eV": -1.92, "lower_mark_eV": -3.6, "upper_mark_eV": -0.8}, "Cu 3d": {"electrons_per_atom": 9.8, "centre_eV": -2.88, "lower_mark_eV": -3.8, "upper_mark_eV": -1.5}, "Sb 5s": {"electrons_per_atom": 1.5, "centre_eV": -10.52, "lower_mark_eV": -11.4, "upper_mark_eV": -6.9}, "Sb 5p": {"electrons_per_atom": 3.8, "centre_eV": -4.06, "lower_mark_eV": -5.9, "upper_mark_eV": -1.2}}, "states_at_the_fermi_level_per_eV_per_atom": 0.51, "mean_states_per_eV_per_atom_in_ranges_from_the_fermi_level": {"−1.5 to 0 eV": 0.99, "−0.3 to 0 eV": 0.6, "0 to 0.3 eV": 0.45, "0 to 1.5 eV": 0.35}, "shares_at_the_fermi_level_percent": {"Ni 3d": 41, "Y 4d": 27, "Sb 5p": 16, "Cu 3d": 3, "Sb 5s": 1, "the rest": 13}, "states_at_the_fermi_level_per_eV_per_atom_of_its_element": {"Y 4d": 0.69, "Ni 3d": 0.53, "Cu 3d": 0.13, "Sb 5s": 0.018, "Sb 5p": 0.27}}, "structure": {"cell": {"a": 4.219, "c": 10.036}, "sites": [["Y", "2g", 0, 0.5, 0.2517], ["Ni", "1a", 0, 0, 0], ["Ni", "1b", 0.5, 0.5, 0], ["Ni", "2g", 0, 0.5, 0.6234], ["Cu", "1c", 0.5, 0.5, 0.5], ["Sb", "1d", 0, 0, 0.5], ["Sb", "2g", 0, 0.5, 0.8651]], "relaxed_in": "r²SCAN", "starting_structure": "a guess, made by putting other elements into a known structure and scaling its cell"}, "ground_state": {"method": "r²SCAN", "program": "our DFT code", "energy_above_hull_meV_per_atom": 50, "magnetic_order": "none"}, "notes_on_the_results": {"notes": ["Part of Y 4d lies far down, among the s bands, which pull its lower mark down to −7.7 eV, so that isn't given as a value.", "Within 1.5 eV of the Fermi level the density of states, per eV and atom and averaged over about 0.1 eV, is highest (2.56) at the lower end of that range. Within 1.5 eV of the Fermi level it is lowest (0.17) at +1.40 eV."]}, "run_times": {"this_property": ["Our DFT code, r²SCAN single point with density of states (10 atoms, 324 k-points, 1,792-point k-mesh for the density of states): 37 s on 16 vCPUs (AMD EPYC)."]}}